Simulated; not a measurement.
{"formula": "CaMo13P9", "space_group": "P-6m2", "property": "orbital make-up of the electronic states", "method": {"name": "r²SCAN, with Löwdin's projections of the states", "program": "our DFT code", "known_error": "In our tests on 61 crystals, our DFT code and VASP agreed within 0.05 eV on a centre and 1 point on a share nine times in ten, but another choice of orbitals often changes a share by 10 to 60% of itself, and typically moves a centre by 0.1 eV, or by 0.3 for an early metal's d and 0.7 for a metal's p."}, "notes": ["Our DFT code projects the states on free atoms' orbitals, made orthogonal by Löwdin's method, and our own script averages over energy, so counts and shares are approximate.", "A shell's centre is the mean energy of the middle 80% of its filled states, over all its element's atoms, and its marks are the means around their 10% and 90% points. Its count includes its share of the bonds, so a formally empty shell has one too.", "Energies are from the Fermi level, and states are counted down to −17 eV. A shell may have gaps between its marks, so its centre is a mean and needn't be a level. Weight in a distant band can pull a mark far out, and the centre too.", "Densities of states are of both spins, and are converged to about 5%, except beside narrow peaks and in dips. Those at the Fermi level are averaged over about 0.1 eV, so beside a steep edge they take in its tail.", "The rest of the states lies in shells that aren't named, such as most elements' outer s, or in no orbital, as between the atoms. Most metals' empty p shells aren't projected on, so their neighbours' counts and shares take in part of that weight.", "The empty d shell of Ca is projected on for the shares, and not for the counts.", "The d shell of Ca is wide enough to take in part of the neighbours' states, so its weight at the Fermi level can be too high."], "structure": {"cell": {"a": 10.844, "c": 3.308}, "sites": [["Ca", "1a", 0, 0, 0], ["Mo", "1c", "1/3", "2/3", 0], ["Mo", "3k", 0.5737, 0.4263, 0.5], ["Mo", "3k", 0.8566, 0.1434, 0.5], ["Mo", "6l", 0.0546, 0.3843, 0], ["P", "3j", 0.7679, 0.2321, 0], ["P", "3k", 0.1259, 0.8741, 0.5], ["P", "3k", 0.4301, 0.5699, 0.5]], "relaxed_in": "r²SCAN", "starting_structure": "a guess, made by putting other elements into another crystal's structure, and relaxing or resizing it with learned potentials"}, "values": {"filled_shells": {"Mo 4d": {"electrons_per_atom": 5.4, "centre_eV": -3.08, "lower_mark_eV": -7.1, "upper_mark_eV": -0.6}, "P 3p": {"electrons_per_atom": 3.4, "centre_eV": -5.06, "lower_mark_eV": -7.0, "upper_mark_eV": -2.6}}, "states_at_the_fermi_level_per_eV_per_atom": 0.53, "mean_states_per_eV_per_atom_in_ranges_from_the_fermi_level": {"−1.5 to 0 eV": 0.55, "−0.3 to 0 eV": 0.53, "0 to 0.3 eV": 0.45, "0 to 1.5 eV": 0.69}, "shares_at_the_fermi_level_percent": {"Mo 4d": 86, "P 3p": 7, "Ca 3d": 1, "the rest": 6}, "states_at_the_fermi_level_per_eV_per_atom_of_its_element": {"Ca 3d": 0.13, "Mo 4d": 0.8, "P 3p": 0.098}}, "ground_state": {"method": "r²SCAN", "program": "our DFT code", "energy_above_hull_meV_per_atom": 20, "magnetic_order": "none"}, "notes_on_the_results": {"notes": ["Within 1.5 eV of the Fermi level the density of states, per eV and atom and averaged over about 0.1 eV, is highest (0.97) at +1.20 eV. Within 1.5 eV of the Fermi level it is lowest (0.33) at −1.35 eV."]}, "run_times": {"this_property": ["Our DFT code, r²SCAN single point with density of states, 2 runs (23 atoms, 176 k-points, 980-point k-mesh for the density of states): 74 to 97 s each on 16 vCPUs.", "Of these, the runs added for the analysis of the shells (methods run: r²SCAN) used 26 vCPU-minutes.", "Of these, the runs added for the analysis of the Fermi level (methods run: r²SCAN) used 20 vCPU-minutes.", "A calculation may also rest on runs that weren't added for it."]}}